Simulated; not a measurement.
{"series": "The 180° wall on (10-10), the zigzag inversion boundary IDB*, in bulk GaP that is strained across its polar axis", "what_changes": "the biaxial strain", "about": "These values are gathered from the members' own records, and the series may have further members that aren't given here. A pair of members is compared in the methods that have both. The methods disagree on it if two put it in opposite orders, each by more than any stated margin, and it's otherwise too close to tell if one is within that margin. Signs are counted likewise. A percentage is null where the mean size is within the margin. Agreement between methods doesn't show that they're right.", "quantities": [{"quantity": "the wall's energy, in mJ/m²", "methods_and_checks": ["Plane-wave PAW DFT at 0 K in the DFT code. r²SCAN+rVV10, r²SCAN and PBEsol each have their own structures, and the LDA and HSE06 are single points on the first's, scaled to their own lattices. No directly measured wall energy was found to check these against."], "members": [{"member": "−3%", "note": "In PBEsol: On the shifted k-mesh the wall's energy differs by +9 mJ/m² (3%).", "r²SCAN+rVV10": 317.8, "r²SCAN": 297.1, "PBEsol": 282.2, "LDA": 305.8, "HSE06": 283.9}, {"member": "0%", "note": "In PBEsol: On the shifted k-mesh the wall's energy differs by +8 mJ/m² (3%).", "r²SCAN+rVV10": 265.2, "r²SCAN": 247.7, "PBEsol": 235.3, "LDA": 255.9, "HSE06": 236.8}, {"member": "+3%", "note": "In PBEsol: On the shifted k-mesh the wall's energy differs by +8 mJ/m² (4%).", "r²SCAN+rVV10": 210.9, "r²SCAN": 196.4, "PBEsol": 184.6, "LDA": 201.7, "HSE06": 187.8}], "agreement": {"margin": 2.0, "all methods": {"on_each_member's_sign": {"agree": 3, "disagree": 0}, "on_each_pair's_order": {"agree": 3, "disagree": 0}}, "r²SCAN against r²SCAN+rVV10": {"on_each_member's_sign": {"agree": 3, "disagree": 0}, "on_each_pair's_order": {"agree": 3, "disagree": 0}, "mean_difference": -17.6, "mean_absolute_difference_as_percent_of_the_mean_size": 6.6, "mean_absolute_difference_in_changes_between_members_as_percent_of_their_mean_size": 5.8}, "PBEsol against r²SCAN+rVV10": {"on_each_member's_sign": {"agree": 3, "disagree": 0}, "on_each_pair's_order": {"agree": 3, "disagree": 0}, "mean_difference": -30.6, "mean_absolute_difference_as_percent_of_the_mean_size": 11.6, "mean_absolute_difference_in_changes_between_members_as_percent_of_their_mean_size": 8.7}, "LDA against r²SCAN+rVV10": {"on_each_member's_sign": {"agree": 3, "disagree": 0}, "on_each_pair's_order": {"agree": 3, "disagree": 0}, "mean_difference": -10.2, "mean_absolute_difference_as_percent_of_the_mean_size": 3.8, "mean_absolute_difference_in_changes_between_members_as_percent_of_their_mean_size": 2.6}, "HSE06 against r²SCAN+rVV10": {"on_each_member's_sign": {"agree": 3, "disagree": 0}, "on_each_pair's_order": {"agree": 3, "disagree": 0}, "mean_difference": -28.5, "mean_absolute_difference_as_percent_of_the_mean_size": 10.8, "mean_absolute_difference_in_changes_between_members_as_percent_of_their_mean_size": 10.1}}}, {"quantity": "the barrier to one step of the whole wall, in mJ/m²", "methods_and_checks": ["Plane-wave PAW DFT at 0 K in the DFT code. r²SCAN+rVV10, r²SCAN and PBEsol each have their own structures, and the LDA and HSE06 are single points on the first's, scaled to their own lattices. These barriers are for a periodic cell, and none has been checked against a measurement. In AlN eight defects' effects on one changed by 100% of their mean size, on average, in a cell of twice the area."], "members": [{"member": "−3%", "note": "In PBEsol: On the shifted k-mesh the wall's energy differs by +9 mJ/m² (3%).", "r²SCAN+rVV10": 616.5, "r²SCAN": 612.1, "PBEsol": 591.9, "LDA": 619.3, "HSE06": 612.4}, {"member": "0%", "note": "In PBEsol: On the shifted k-mesh the wall's energy differs by +8 mJ/m² (3%).", "r²SCAN+rVV10": 528.1, "r²SCAN": 526.1, "PBEsol": 501.2, "LDA": 524.1, "HSE06": 523.0}, {"member": "+3%", "note": "In PBEsol: On the shifted k-mesh the wall's energy differs by +8 mJ/m² (4%).", "r²SCAN+rVV10": 463.7, "r²SCAN": 463.8, "PBEsol": 432.4, "LDA": 451.1, "HSE06": 459.4}], "agreement": {"margin": 2.0, "all methods": {"on_each_member's_sign": {"agree": 3, "disagree": 0}, "on_each_pair's_order": {"agree": 3, "disagree": 0}}, "r²SCAN against r²SCAN+rVV10": {"on_each_member's_sign": {"agree": 3, "disagree": 0}, "on_each_pair's_order": {"agree": 3, "disagree": 0}, "mean_difference": -2.1, "mean_absolute_difference_as_percent_of_the_mean_size": 0.4, "mean_absolute_difference_in_changes_between_members_as_percent_of_their_mean_size": 2.9}, "PBEsol against r²SCAN+rVV10": {"on_each_member's_sign": {"agree": 3, "disagree": 0}, "on_each_pair's_order": {"agree": 3, "disagree": 0}, "mean_difference": -27.6, "mean_absolute_difference_as_percent_of_the_mean_size": 5.1, "mean_absolute_difference_in_changes_between_members_as_percent_of_their_mean_size": 4.4}, "LDA against r²SCAN+rVV10": {"on_each_member's_sign": {"agree": 3, "disagree": 0}, "on_each_pair's_order": {"agree": 3, "disagree": 0}, "mean_difference": -4.6, "mean_absolute_difference_as_percent_of_the_mean_size": 1.2, "mean_absolute_difference_in_changes_between_members_as_percent_of_their_mean_size": 10.1}, "HSE06 against r²SCAN+rVV10": {"on_each_member's_sign": {"agree": 3, "disagree": 0}, "on_each_pair's_order": {"agree": 3, "disagree": 0}, "mean_difference": -4.5, "mean_absolute_difference_as_percent_of_the_mean_size": 0.8, "mean_absolute_difference_in_changes_between_members_as_percent_of_their_mean_size": 0.7}}}]}